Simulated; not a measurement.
{"formula": "LiAuCl4", "space_group": "C2/c", "property": "orbital make-up of the electronic states", "method": {"name": "r²SCAN, with Löwdin's projections of the states", "program": "our DFT code", "known_error": "In our tests on 61 crystals, our DFT code and VASP agreed within 0.05 eV on a centre and 1 point on a share nine times in ten, but another choice of orbitals often changes a share by 10 to 60% of itself, and typically moves a centre by 0.1 eV, or by 0.3 for an early metal's d and 0.7 for a metal's p."}, "notes": ["Our DFT code projects the states on free atoms' orbitals, made orthogonal by Löwdin's method, and our own script averages over energy, so counts and shares are approximate.", "A shell's centre is the mean energy of the middle 80% of its filled states, over all its element's atoms, and its marks are the means around their 10% and 90% points. Its count includes its share of the bonds, so a formally empty shell has one too.", "Energies are from the valence-band top, and states are counted down to −12 eV, or −17 for Cl 3p. A shell may have gaps between its marks, so its centre is a mean and needn't be a level. Weight in a distant band can pull a mark far out, and the centre too.", "The shares of the highest filled and the lowest empty state are means over any states that are degenerate with them. Those within 0.3 eV can differ, since a flatter band nearby can outweigh that state.", "The rest of the states lies in shells that aren't named, such as most elements' outer s, or in no orbital, as between the atoms. Most metals' empty p shells aren't projected on, so their neighbours' counts and shares take in part of that weight.", "These states are calculated without spin–orbit coupling, which would split Au 5d.", "The remaining notes are on the crystal's structure and ground state.", "In our tests on compounds of Rh, Ir, Pd, Pt or Au with oxygen or a halogen, the gap in r²SCAN was typically 30 to 50% narrower than HSE06's, which may itself be too wide."], "caution": "The crystal's structure or ground state is in some doubt; see the notes after the results.", "values": {"filled_shells": {"Au 5d": {"electrons_per_atom": 9.0, "centre_eV": -3.49, "lower_mark_eV": -5.3, "upper_mark_eV": -0.8}, "Cl 3p": {"electrons_per_atom": 5.4, "centre_eV": -1.55, "lower_mark_eV": -4.3, "upper_mark_eV": -0.3}}, "shares_within_0.3_eV_of_the_valence_band_top_percent": {"Cl 3p": 86, "Au 5d": 13}, "shares_within_0.3_eV_of_the_conduction_band_bottom_percent": {"Cl 3p": 64, "Au 5d": 32, "the rest": 4}, "shares_of_the_highest_filled_state_percent": {"Cl 3p": 88, "Au 5d": 12}, "shares_of_the_lowest_empty_state_percent": {"Cl 3p": 63, "Au 5d": 32, "the rest": 5}}, "structure": {"cell": {"a": 9.883, "b": 8.013, "c": 7.656, "beta": 94.14}, "sites": [["Li", "4e", 0, 0.5072, 0.25], ["Au", "4c", 0.25, 0.25, 0], ["Cl", "8f", 0.0181, 0.2774, 0.0066], ["Cl", "8f", 0.2489, 0.4614, 0.7958]], "relaxed_in": "r²SCAN", "starting_structure": "a guess, made by putting other elements into another crystal's structure, and relaxing or resizing it with learned potentials"}, "ground_state": {"method": "r²SCAN", "program": "our DFT code", "energy_above_hull_meV_per_atom": 0, "magnetic_order": "none"}, "notes_on_the_results": {"notes": ["The remaining notes are on the crystal's structure and ground state.", "Only estimates put some other structures of this formula higher, so one may still be lower. They rest partly on a stored DFT result in our DFT code's r²SCAN+rVV10, shifted by a fit to the scale of our DFT code's r²SCAN, and partly on structures that a learned potential relaxed, and DFT didn't."]}, "run_times": {"this_property": ["Our DFT code, r²SCAN single point with density of states (12 atoms, 4×4×4 k-mesh, 648-point k-mesh for the density of states): 27 s on 16 vCPUs (Intel Xeon)."]}}